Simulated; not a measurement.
{"series": "Adsorption of compounds of Hf on bare β-Si₃N₄(0001), beyond DFT", "what_changes": "the ligands", "about": "These values are gathered from the members' own records, and the series may have further members that aren't given here. A pair of members is compared in the methods that have both. The methods disagree on it if two put it in opposite orders, each by more than any stated margin, and it's otherwise too close to tell if one is within that margin. Signs are counted likewise. A percentage is null where the mean size is within the margin. Agreement between methods doesn't show that they're right.", "quantities": [{"quantity": "adsorption energy, in eV", "methods_and_checks": ["Plane-wave PAW DFT, with one adsorbate in a periodic slab's cell. A learned potential proposed the poses, r²SCAN+rVV10 relaxed the best, and the other functionals took its lowest structure, which they relaxed again on metals and left as it was elsewhere, so another form may be lower in them. Each value is for the lowest structure found in which the adsorbate stays whole, counted from the clean slab and the free adsorbate, and is negative for binding. A member that reacted in every start, or in effect in its lowest structure, is missing. Reactions weren't searched for and no barrier was calculated, so a member with no remark on a lower product may be only metastable too. Members can also differ in their cell, as each one's coverage shows, and unlike surfaces in their slab's thickness and in how fully they're ended. The methods beyond DFT are single points on r²SCAN+rVV10's structures. The RPA takes the whole slab and PBEsol's orbitals, and rSE adds renormalised single excitations. A CCSD(T)-corrected value is RPA+rSE's on the slab, or failing that r²SCAN+rVV10's, plus CCSD(T)'s difference from it on a capped cluster."], "members": [{"member": "HfCl4", "note": "0.7 per nm²; Hf bonded to the surface's N at 2.21 Å, with 3 Hf–Cl bonds much stretched; counted from a metastable form of the clean slab; in r²SCAN+rVV10 its class is unchecked against measurements; its own record has a doubt; in CCSD(T) its class is unchecked against measurements; a value beyond DFT has a doubt", "CCSD(T)-corrected": -5.92, "RPA+rSE": -5.78, "RPA": -5.72, "r²SCAN+rVV10": -5.81, "rev-vdW-DF2": -5.25, "RPBE-D3": -4.82, "HSE06-D3": -6.36, "ωB97M-V": -6.16}, {"member": "Hf(NMe2)4", "note": "0.7 per nm²; Hf bonded to the surface's N at 2.33 Å, with 1 Hf–N bond much stretched; counted from a metastable form of the clean slab; in r²SCAN+rVV10 its class is unchecked against measurements; its own record has a doubt; in CCSD(T) its class is unchecked against measurements", "CCSD(T)-corrected": -8.9, "RPA+rSE": -8.83, "RPA": -8.55, "r²SCAN+rVV10": -8.63, "rev-vdW-DF2": -7.84, "RPBE-D3": -7.41, "HSE06-D3": -9.08, "ωB97M-V": -9.31}], "agreement": {"margin": 0.05, "all methods": {"on_each_member's_sign": {"agree": 2, "disagree": 0}, "on_each_pair's_order": {"agree": 1, "disagree": 0}}, "RPA+rSE against CCSD(T)-corrected": {"on_each_member's_sign": {"agree": 2, "disagree": 0}, "on_each_pair's_order": {"agree": 1, "disagree": 0}, "mean_difference": 0.105, "mean_absolute_difference_as_percent_of_the_mean_size": 1.4, "mean_absolute_difference_in_changes_between_members_as_percent_of_their_mean_size": 2.3}, "RPA against CCSD(T)-corrected": {"on_each_member's_sign": {"agree": 2, "disagree": 0}, "on_each_pair's_order": {"agree": 1, "disagree": 0}, "mean_difference": 0.275, "mean_absolute_difference_as_percent_of_the_mean_size": 3.7, "mean_absolute_difference_in_changes_between_members_as_percent_of_their_mean_size": 5.0}, "r²SCAN+rVV10 against CCSD(T)-corrected": {"on_each_member's_sign": {"agree": 2, "disagree": 0}, "on_each_pair's_order": {"agree": 1, "disagree": 0}, "mean_difference": 0.19, "mean_absolute_difference_as_percent_of_the_mean_size": 2.6, "mean_absolute_difference_in_changes_between_members_as_percent_of_their_mean_size": 5.4}, "rev-vdW-DF2 against CCSD(T)-corrected": {"on_each_member's_sign": {"agree": 2, "disagree": 0}, "on_each_pair's_order": {"agree": 1, "disagree": 0}, "mean_difference": 0.865, "mean_absolute_difference_as_percent_of_the_mean_size": 11.7, "mean_absolute_difference_in_changes_between_members_as_percent_of_their_mean_size": 13.1}, "RPBE-D3 against CCSD(T)-corrected": {"on_each_member's_sign": {"agree": 2, "disagree": 0}, "on_each_pair's_order": {"agree": 1, "disagree": 0}, "mean_difference": 1.29, "mean_absolute_difference_as_percent_of_the_mean_size": 17.5, "mean_absolute_difference_in_changes_between_members_as_percent_of_their_mean_size": 13.1}, "HSE06-D3 against CCSD(T)-corrected": {"on_each_member's_sign": {"agree": 2, "disagree": 0}, "on_each_pair's_order": {"agree": 1, "disagree": 0}, "mean_difference": -0.31, "mean_absolute_difference_as_percent_of_the_mean_size": 4.2, "mean_absolute_difference_in_changes_between_members_as_percent_of_their_mean_size": 8.7}, "ωB97M-V against CCSD(T)-corrected": {"on_each_member's_sign": {"agree": 2, "disagree": 0}, "on_each_pair's_order": {"agree": 1, "disagree": 0}, "mean_difference": -0.325, "mean_absolute_difference_as_percent_of_the_mean_size": 4.4, "mean_absolute_difference_in_changes_between_members_as_percent_of_their_mean_size": 5.7}}}]}